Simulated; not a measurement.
{"series": "Selective deposition: each precursor on a layer of Hacac [acetylacetone (enol)] on amorphous HfO₂ with 6.7 OH per nm²", "what_changes": "the precursor", "about": "These values are gathered from the members' own records, and the series may have further members that aren't given here. A pair of members is compared in the methods that have both. The methods disagree on it if two put it in opposite orders, each by more than any stated margin, and it's otherwise too close to tell if one is within that margin. Signs are counted likewise. A percentage is null where the mean size is within the margin. Agreement between methods doesn't show that they're right.", "quantities": [{"quantity": "the whole precursor's adsorption energy on the full layer, in eV"}, {"quantity": "the energy of the fastest reaction's top on the full layer, from the reactants, in eV"}, {"quantity": "the whole precursor's adsorption energy on the layer with one molecule missing, in eV", "methods_and_checks": ["Plane-wave PAW DFT on slabs in the DFT code. Learned potentials proposed the structures, r²SCAN+rVV10 converged them, and any other method is a single point on those. Energies have no zero-point terms. Each member has the fastest of its searched reactions, by transition-state theory at 250 °C and 10 Pa, so the sort can change along the series. A product can fall back until its by-product leaves, or until a further step uses it up, which is assumed to take a second. An H atom that splits off an arriving molecule on a metal is assumed not to return. The layer is one packing in a small periodic cell, on an ideal slab, and a missing molecule repeats in every cell. A real layer has a range of gaps, and boundaries and dirt, and can spread aside to make room. A co-reactant can also change it, as by hydrolysing a silane's remaining ligands. So these numbers don't say whether a real film grows. No barrier in a layer has been checked against a measurement. Forty cases on layers were searched again, from another seed and with twice the effort. In r²SCAN+rVV10, 76 bound states moved by 0.06 eV on average (5% of the binding), and three were lower by 0.2 to 0.9 eV. 126 reactions' tops moved by 0.15 eV (13% of their mean distance from the gas's level): 12 were lower by 0.2 to 1.3 eV, and 14 higher by 0.2 to 1.0. So the fastest rate at 250 °C moved over a hundredfold on 17 of 75 faces. Both searches share their potentials and their rules for sites, and can miss the same path. These are calculated steps on ideal slabs, and no forecast of whether or where a film grows, even where the methods agree. A rule that we built on such steps called 22 of 50 published cases of selective deposition rightly (44%), where always saying “no selectivity” gets 25."], "members": [{"member": "Hf(MeCp)₂Me(OMe) [methoxo(methyl)bis(methylcyclopentadienyl)hafnium]", "r²SCAN+rVV10": -0.86, "rev-vdW-DF2": -0.75, "optB88-vdW": -1.12, "HSE06-D3(BJ)": -0.93, "ωB97M-V": -0.98}, {"member": "Hf(NEtMe)₄ [tetrakis(ethylmethylamido)hafnium]", "r²SCAN+rVV10": -0.97, "rev-vdW-DF2": -0.8, "optB88-vdW": -1.33, "HSE06-D3(BJ)": -1.03, "ωB97M-V": -1.13}, {"member": "Hf(NMe₂)₄ [tetrakis(dimethylamido)hafnium]", "r²SCAN+rVV10": -0.76, "rev-vdW-DF2": -0.62, "optB88-vdW": -0.99, "HSE06-D3(BJ)": -0.82, "ωB97M-V": -0.86}, {"member": "Hf(OiPr)₄ [tetraisopropoxohafnium]", "note": "It binds more strongly beyond a barrier to its entry.", "r²SCAN+rVV10": -1.13, "rev-vdW-DF2": -0.81, "optB88-vdW": -1.43, "HSE06-D3(BJ)": -1.14, "ωB97M-V": -1.29}, {"member": "Hf(OtBu)₄ [tetrakis(tert-butoxo)hafnium]", "r²SCAN+rVV10": -0.92, "rev-vdW-DF2": -0.76, "optB88-vdW": -1.29, "HSE06-D3(BJ)": -0.97, "ωB97M-V": -1.06}, {"member": "HfCl₄ [hafnium tetrachloride]", "r²SCAN+rVV10": -1.38, "rev-vdW-DF2": -0.97, "optB88-vdW": -1.29, "HSE06-D3(BJ)": -1.52, "ωB97M-V": -1.62}, {"member": "HfCp(NMe₂)₃ [(cyclopentadienyl)tris(dimethylamido)hafnium]", "r²SCAN+rVV10": -0.74, "optB88-vdW": -0.97, "HSE06-D3(BJ)": -0.8, "ωB97M-V": -0.83}, {"member": "HfCp(OMe)₃ [(cyclopentadienyl)trimethoxohafnium]", "r²SCAN+rVV10": -0.88, "rev-vdW-DF2": -0.71, "optB88-vdW": -1.09, "HSE06-D3(BJ)": -0.95, "ωB97M-V": -1.01}, {"member": "HfCp₂Cl₂ [dichlorobis(cyclopentadienyl)hafnium]", "rev-vdW-DF2": -0.59, "optB88-vdW": -0.85, "HSE06-D3(BJ)": -0.76, "ωB97M-V": -0.78}, {"member": "HfCp₂Me₂ [bis(cyclopentadienyl)dimethylhafnium]", "r²SCAN+rVV10": -0.62, "rev-vdW-DF2": -0.54, "optB88-vdW": -0.8, "HSE06-D3(BJ)": -0.69, "ωB97M-V": -0.72}, {"member": "HfI₄ [hafnium tetraiodide]", "r²SCAN+rVV10": -1.38, "rev-vdW-DF2": -0.95, "optB88-vdW": -1.31, "HSE06-D3(BJ)": -2.11, "ωB97M-V": -1.88}, {"member": "MoCl₅ [molybdenum pentachloride]", "r²SCAN+rVV10": -0.82, "rev-vdW-DF2": -0.71, "optB88-vdW": -0.97, "HSE06-D3(BJ)": -0.75}, {"member": "MoO₂Cl₂ [dichlorodioxomolybdenum]", "r²SCAN+rVV10": -1.27, "rev-vdW-DF2": -0.94, "optB88-vdW": -1.26, "HSE06-D3(BJ)": -1.42, "ωB97M-V": -1.33}, {"member": "Ru(EtCp)₂ [bis(ethylcyclopentadienyl)ruthenium]", "r²SCAN+rVV10": -0.8, "rev-vdW-DF2": -0.71, "optB88-vdW": -1.03, "HSE06-D3(BJ)": -0.88}, {"member": "Ru(tmm)(CO)₃ [tricarbonyl(trimethylenemethane)ruthenium]", "r²SCAN+rVV10": -0.52, "rev-vdW-DF2": -0.42, "optB88-vdW": -0.66, "HSE06-D3(BJ)": -0.56, "ωB97M-V": -0.58}]}, {"quantity": "the energy of the fastest reaction's top on the layer with one molecule missing, from the reactants, in eV"}]}